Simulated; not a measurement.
{"material": "Pnma Cr₃C₂(101) on P4₂/mnm GeO₂(110)", "family": "metals on semiconductors and insulators", "design": {"substrate": "GeO2", "film": "Cr3C2", "fit": 1}, "method": "One abrupt interface between two stoichiometric slabs in vacuum, at 0 K, with the film strained to the substrate. Indices are on the axes of each space group's standard setting. Each crystal was relaxed beforehand in r²SCAN+rVV10 in VASP. The learned potential PET-MAD ranked its faces and endings, and with D3 chose the arrangement, and but for magnetic metals and some other magnets set the film's thinning and inner displacements and each slab's far face, which DFT holds as they are. r²SCAN+rVV10 in our DFT code (PAW, 480 eV, dipole correction) relaxed up to 6 Å on each side of the interface, and the same atoms of each slab alone, for up to three pairs of endings. The values are those of the pair with the highest work of separation less the cost of its two cuts, which is the potential's less what the bare slabs gain in DFT. Band edges are those of the unstrained bulk crystals in HSE06, plus any spin–orbit shift from r²SCAN in VASP, lined up by the atoms' potentials in each slab's middle, and followed to the interface along any field there.", "check_against_measurements": {"summary": "The barriers were compared with published measurements on 249 pairs, whatever face was measured and with a pair's two barriers related by its measured gap, and were 0.45 eV off for electrons and 0.53 for holes (root mean square), with the largest misses on wide gaps. Their differences between two substrates under one metal beat predicting none, though for electrons only narrowly without the gaps of over 5 eV, but those between two metals on one substrate didn't: they were 0.44 eV off against 0.38, though 70% of those measured at 0.2 eV or more had the right sign. The works were compared with those of 62 pairs, mostly from liquid drops on ceramics or glass and then raised by 28% (the median by which the solid metals' calculated surface energies exceed their liquids' measured surface tensions), and were 0.76 J/m² too high on average, most of all on nitrides, SiC and diamond, and their differences were worse than predicting none (1.04 against 0.54 J/m²). The dipole is unchecked. Where two metals' barriers were calculated to differ by 0.65 eV or more, the measured difference was typically a third of that, so a ranking of metals is the calculation's, and may not hold in real contacts. The 25 electron barriers that were calculated at 0.6 eV or less, with 1.5 eV or more for holes, were 0.5 eV too low on average. About a fifth of the library was added after this comparison: most of its magnets, ordered alloys and semimetals, every crystal of over 24 atoms, and those with Pr, Nd or a noble gas. Eleven electron barriers with those metals, seven of them Cr's, were then 0.77 eV off, or 0.43 without Cr on BN, which was 2.2 eV too low. Three more were stopped unfinished.", "properties": {"electron barrier": {"bar": "missed, with an error in a change of substrate of 0.63 eV, against a bar of 0.40 and 1.31 for predicting no change", "least_change_taken_as_resolved": "0.65 eV"}, "hole barrier": {"bar": "missed, with an error in a change of substrate of 0.80 eV, against a bar of 0.40 and 1.71 for predicting no change", "least_change_taken_as_resolved": "0.8 eV"}}, "failed": {"a barrier's change between two metals on one substrate": "an error of 0.44 eV, against a bar of 0.40 and 0.38 for predicting no change", "work of separation": "an error in a change of 1.04 J/m², against a bar of 0.45 and 0.54 for predicting no change"}}, "known_limit": "Against measurements of liquid metals on crystals with a gap, this method's works of separation did worse than predicting no change. They are those of ideal, clean faces, and can be many times the measured ones, above all on diamond, SiC and nitrides.", "warnings": ["Cr₃C₂ is taken to have no magnetic order, and so has no spin here, whether or not r²SCAN would give it a moment.", "Nothing tests how far the two crystals would react in time, or whether this interface could be grown. Other faces, endings or oxygen contents can give very different values."], "caution": "Some of these results are doubtful; see the notes after them.", "substrate": {"formula": "GeO2", "space_group": "P4_2/mnm", "lattice_lengths_A": [4.4, 4.4, 2.875], "face": "(110)", "cells_in_the_ending": 1, "outer_planes_before_relaxing": "O, Ge₂O₂ at 1.2 Å, O at 2.4 Å", "on_the_relaxed_bare_face": "each element's outermost atom lies at a depth of 0.0 Å for O and 1.1 Å for Ge", "hse06_gap_eV": 3.75, "r2scan_rvv10_gap_without_spin_orbit_coupling_eV": 2.51, "spin_orbit_coupling_included": true, "bare_ionisation_energy_eV": 9.32, "bare_electron_affinity_eV": 5.57}, "film": {"formula": "Cr3C2", "space_group": "Pnma", "lattice_lengths_A": [5.432, 2.79, 11.383], "face": "(101)", "cells_in_the_ending": 1, "outer_planes_before_relaxing": "CrC, Cr at 0.3 Å, Cr₂ at 0.8 Å, C at 1.0 Å", "on_the_relaxed_bare_face": "each element's outermost atom lies at a depth of 0.0 Å for Cr and 0.0 Å for C", "note": "The lattice lengths are the unstrained crystal's, and the bare levels the strained film's.", "bare_work_function_eV": 4.72}, "fit": "1 cell of Cr₃C₂(101) on 2 of GeO₂(110), with [010] along [001], in 35.8 Å² and 132 atoms; the film is strained by +3.1% and −1.3% in the plane and −0.5% along its normal", "values": {"electron_barrier_eV": 0.1, "hole_barrier_eV": 3.65, "work_of_separation_J_per_m2": 2.18, "shortest_distance_across_A": 1.94, "interface_dipole_eV": -0.95}, "standard_errors": {"electron_barrier_eV": 0.2, "hole_barrier_eV": 0.2, "interface_dipole_eV": 0.2}, "definitions": {"electron_barrier_eV": "The substrate's conduction edge less the Fermi level.", "hole_barrier_eV": "The Fermi level less the substrate's valence edge.", "work_of_separation_J_per_m2": "The energy to part the interface into two relaxed slabs, with the film still strained.", "shortest_distance_across_A": "The shortest distance between an atom of the substrate and one of the film.", "interface_dipole_eV": "How far joining raises the film's levels against the substrate's, from where a common vacuum level puts them.", "standard_errors": "Rough allowances for tied endings, a field in a slab, charge in r²SCAN's bands or a semimetal's gap on the k-mesh. They aren't statistical, and leave out the method's own error."}, "search": ["the learned potential PET-MAD, with D3's dispersion, relaxed 30 placings of 3 pairs of endings, and has a work of separation of 2.02 J/m² for this one", "GeO₂ ends, before relaxing and in one cell of its face, in O, Ge₂O₂ at 1.2 Å, O at 2.4 Å", "Cr₃C₂ ends, before relaxing and in one cell of its face, in CrC, Cr at 0.3 Å, Cr₂ at 0.8 Å, C at 1.0 Å"], "other_endings": ["in the same DFT with Cr₃C₂ ending in C, Cr₂ at 0.8 Å, CrC at 1.5 Å, C₂ at 2.0 Å, which ranks 0.13 J/m² behind: electron barrier 0.29 eV, hole barrier 3.46 eV, dipole −1.37 eV and work of separation 1.86 J/m², with a bare work function of 4.48 eV for Cr₃C₂ and Cr–O nearest across (its joined cell's furthest atom, of C, moved 0.59 Å; less sure, for charge in r²SCAN's own bands)", "in the same DFT with Cr₃C₂ ending in CrC, C₂ at 0.5 Å, Cr₃ at 1.0 Å, Cr₃ at 2.0 Å, which ranks 0.25 J/m² behind: electron barrier 0.58 eV, hole barrier 3.17 eV, dipole −1.63 eV and work of separation 1.99 J/m², with a bare work function of 4.51 eV for Cr₃C₂ and Cr–O nearest across (its joined cell's furthest atom, of C, moved 0.44 Å)"], "bonding": "shortest distance across 1.94 Å (Cr–O, the film's atom first); contacts within 1.17 times their covalent radii and 0.7 Å of both atoms' shortest: Cr–O 19.6 per nm² at 1.94–2.39 Å, Cr–Ge 11.2 per nm² at 2.52–2.69 Å", "structure": {"cell_A": [[2.875, 0.0, 0.0], [0.0, 12.444, 0.0], [0.0, 0.0, 46.08]], "symbols": "O Ge Ge O O O O Ge Ge O O O O Ge Ge O O O O Ge Ge O O O O Ge Ge O O O O Ge Ge O O O O Ge Ge O O O O Ge Ge O O O O Ge Ge O O O O Ge Ge O O O O Ge Ge O O O O Ge Ge O O O C Cr C C Cr Cr Cr Cr Cr Cr C C Cr C C Cr Cr Cr Cr C C Cr C C Cr Cr Cr Cr Cr Cr C C Cr C C Cr Cr Cr Cr C C Cr C C Cr Cr Cr Cr Cr Cr C C Cr C C Cr Cr Cr Cr C", "substrate_atoms": 72, "positions_from_the_learned_potential_A": [[2.87, 0.0, 6.6], [2.87, 3.11, 7.99], [1.44, 12.44, 7.68], [1.44, 1.96, 7.7], [1.44, 4.26, 7.69], [0.0, 12.44, 9.04], [2.87, 3.11, 9.79], [2.87, 12.44, 10.92], [1.44, 3.11, 11.02], [1.44, 5.0, 10.97], [1.44, 1.22, 10.97], [0.0, 3.11, 12.18], [0.0, 0.0, 12.87], [0.0, 3.11, 14.08], [1.44, 0.0, 14.08], [1.44, 1.9, 14.08], [1.44, 4.32, 14.08], [0.0, 0.0, 15.29], [0.0, 3.11, 15.98], [0.0, 0.0, 17.19], [1.44, 3.11, 17.19], [1.44, 5.01, 17.19], [1.44, 1.21, 17.19], [0.0, 3.11, 18.4], [0.0, 0.0, 19.09], [2.87, 3.1, 20.3], [1.44, 0.0, 20.31], [1.44, 1.87, 20.34], [1.44, 4.29, 20.35], [0.0, 12.43, 21.64], [2.87, 2.97, 22.28], [0.0, 0.01, 23.53], [1.44, 3.21, 23.45], [1.44, 4.99, 23.12], [1.44, 1.31, 23.74], [2.87, 3.51, 24.78], [2.87, 6.22, 6.6], [2.87, 9.33, 7.99], [1.44, 6.22, 7.68], [1.44, 8.18, 7.7], [1.44, 10.48, 7.69], [0.0, 6.22, 9.04], [2.87, 9.33, 9.79], [2.87, 6.22, 10.92], [1.44, 9.33, 11.02], [1.44, 11.22, 10.97], [1.44, 7.44, 10.97], [0.0, 9.33, 12.18], [0.0, 6.22, 12.87], [0.0, 9.33, 14.08], [1.44, 6.22, 14.08], [1.44, 8.12, 14.08], [1.44, 10.54, 14.08], [0.0, 6.22, 15.29], [0.0, 9.33, 15.98], [0.0, 6.22, 17.19], [1.44, 9.33, 17.19], [1.44, 11.23, 17.19], [1.44, 7.43, 17.19], [0.0, 9.33, 18.4], [0.0, 6.22, 19.09], [2.88, 9.34, 20.21], [1.44, 6.22, 20.29], [1.44, 8.16, 20.29], [1.44, 10.57, 20.3], [0.0, 6.26, 21.47], [0.0, 9.4, 22.1], [2.88, 6.16, 23.41], [1.44, 9.2, 23.17], [1.44, 11.05, 23.63], [1.44, 7.42, 23.24], [2.87, 9.12, 24.61], [2.87, 9.27, 39.34], [1.43, 7.89, 39.48], [2.87, 2.17, 38.89], [2.87, 6.56, 38.9], [1.43, 10.34, 38.57], [2.87, 0.27, 38.51], [2.87, 4.03, 38.4], [1.43, 2.08, 37.56], [1.43, 6.13, 37.67], [2.87, 8.3, 37.49], [1.43, 12.33, 37.28], [1.43, 4.2, 37.07], [2.87, 10.91, 36.6], [1.43, 9.47, 36.56], [2.87, 6.59, 36.09], [2.87, 3.3, 35.89], [2.87, 0.77, 35.8], [1.43, 7.79, 35.39], [1.43, 5.3, 35.3], [1.43, 1.97, 35.15], [2.87, 11.55, 34.66], [1.43, 10.13, 34.63], [2.87, 4.36, 34.2], [2.87, 8.69, 34.12], [1.43, 0.19, 33.71], [2.87, 2.42, 33.6], [2.87, 6.47, 33.59], [1.43, 4.41, 32.76], [1.43, 8.47, 32.74], [2.87, 10.71, 32.64], [1.43, 2.2, 32.23], [1.43, 6.52, 32.15], [2.87, 0.76, 31.72], [1.43, 11.78, 31.68], [2.87, 8.9, 31.24], [2.87, 5.6, 31.06], [2.87, 3.11, 30.92], [1.43, 10.09, 30.54], [1.43, 7.6, 30.42], [1.43, 4.3, 30.23], [2.87, 1.44, 29.8], [1.43, 0.02, 29.78], [2.87, 6.65, 29.31], [2.87, 11.01, 29.29], [1.43, 2.54, 28.82], [2.87, 4.68, 28.72], [2.87, 8.77, 28.7], [1.43, 6.62, 27.84], [1.43, 10.89, 27.92], [2.87, 0.66, 27.8], [1.43, 4.54, 27.28], [1.43, 9.01, 27.32], [2.87, 3.09, 26.75], [1.43, 1.74, 26.93], [2.86, 11.48, 26.44], [2.87, 8.06, 26.24], [2.87, 5.47, 25.91], [1.42, 0.26, 25.72], [1.43, 10.2, 25.65], [1.43, 6.75, 25.82]], "relaxed_positions_A": [[2.87, 0.0, 6.6], [2.87, 3.11, 7.99], [1.44, 12.44, 7.68], [1.44, 1.96, 7.7], [1.44, 4.26, 7.69], [0.0, 12.44, 9.04], [2.87, 3.11, 9.79], [2.87, 12.44, 10.92], [1.44, 3.11, 11.02], [1.44, 5.0, 10.97], [1.44, 1.22, 10.97], [0.0, 3.11, 12.18], [0.0, 0.0, 12.87], [0.0, 3.11, 14.08], [1.44, 0.0, 14.08], [1.44, 1.9, 14.08], [1.44, 4.32, 14.08], [0.0, 0.0, 15.29], [0.0, 3.11, 15.98], [0.0, 0.0, 17.19], [1.44, 3.11, 17.19], [1.44, 5.01, 17.19], [1.44, 1.21, 17.19], [0.0, 3.11, 18.4], [0.0, 0.0, 19.09], [2.87, 3.1, 20.34], [1.44, 0.0, 20.33], [1.43, 1.88, 20.33], [1.43, 4.29, 20.33], [0.0, 12.43, 21.63], [2.88, 2.98, 22.27], [-0.0, 0.03, 23.57], [1.44, 3.22, 23.47], [1.44, 4.98, 23.08], [1.44, 1.35, 23.74], [2.88, 3.55, 24.79], [2.87, 6.22, 6.6], [2.87, 9.33, 7.99], [1.44, 6.22, 7.68], [1.44, 8.18, 7.7], [1.44, 10.48, 7.69], [0.0, 6.22, 9.04], [2.87, 9.33, 9.79], [2.87, 6.22, 10.92], [1.44, 9.33, 11.02], [1.44, 11.22, 10.97], [1.44, 7.44, 10.97], [0.0, 9.33, 12.18], [0.0, 6.22, 12.87], [0.0, 9.33, 14.08], [1.44, 6.22, 14.08], [1.44, 8.12, 14.08], [1.44, 10.54, 14.08], [0.0, 6.22, 15.29], [0.0, 9.33, 15.98], [0.0, 6.22, 17.19], [1.44, 9.33, 17.19], [1.44, 11.23, 17.19], [1.44, 7.43, 17.19], [0.0, 9.33, 18.4], [0.0, 6.22, 19.09], [2.87, 9.34, 20.22], [1.44, 6.22, 20.31], [1.44, 8.15, 20.26], [1.44, 10.57, 20.28], [0.0, 6.26, 21.47], [0.0, 9.39, 22.09], [2.88, 6.15, 23.46], [1.44, 9.19, 23.17], [1.44, 11.0, 23.66], [1.44, 7.42, 23.22], [2.88, 9.08, 24.61], [2.87, 9.3, 39.37], [1.44, 7.93, 39.5], [2.88, 2.21, 38.91], [2.88, 6.59, 38.92], [1.44, 10.37, 38.6], [2.87, 0.31, 38.54], [2.88, 4.07, 38.42], [1.44, 2.12, 37.59], [1.44, 6.17, 37.7], [2.88, 8.34, 37.52], [1.44, 12.36, 37.3], [1.44, 4.23, 37.09], [2.87, 10.94, 36.62], [1.44, 9.51, 36.59], [2.88, 6.62, 36.12], [2.88, 3.33, 35.92], [2.88, 0.8, 35.83], [1.44, 7.82, 35.42], [1.44, 5.34, 35.33], [1.44, 2.0, 35.18], [2.88, 11.59, 34.69], [1.44, 10.16, 34.65], [2.87, 4.4, 34.23], [2.88, 8.72, 34.14], [1.44, 0.22, 33.73], [2.88, 2.45, 33.63], [2.88, 6.5, 33.62], [1.44, 4.45, 32.79], [1.44, 8.5, 32.77], [2.88, 10.74, 32.66], [1.44, 2.24, 32.25], [1.44, 6.56, 32.17], [2.87, 0.8, 31.74], [1.44, 11.82, 31.71], [2.88, 8.94, 31.26], [2.88, 5.63, 31.08], [2.88, 3.14, 30.95], [1.44, 10.13, 30.56], [1.44, 7.63, 30.44], [1.44, 4.34, 30.24], [2.88, 1.47, 29.83], [1.44, 0.05, 29.81], [2.88, 6.7, 29.34], [2.88, 11.04, 29.29], [1.44, 2.57, 28.87], [2.88, 4.73, 28.73], [2.88, 8.81, 28.8], [1.44, 6.71, 27.89], [1.44, 10.85, 27.93], [2.88, 0.68, 27.85], [1.44, 4.52, 27.29], [1.44, 8.96, 27.39], [2.88, 3.08, 26.74], [1.44, 1.74, 26.99], [2.88, 11.46, 26.44], [2.88, 8.06, 26.26], [2.88, 5.49, 25.89], [1.44, 0.19, 25.83], [1.44, 10.14, 25.63], [1.44, 6.73, 25.85]], "largest_force_eV_per_A": 0.056}, "notes_on_the_results": {"warnings": ["The Fermi level has reached r²SCAN's own conduction band, whose carriers hold it back, so the barriers are less sure. The edges are read just behind the relaxed atoms."]}, "run_times": ["structure search with the learned potential PET-MAD and D3 (132 atoms): 551 s on 16 vCPUs (AMD EPYC).", "r²SCAN+rVV10 potentials and edges of a bulk crystal in our DFT code (6 atoms): 4 s on 16 vCPUs (AMD EPYC).", "HSE06 band edges of a bulk crystal in our DFT code (6 atoms): 5 s on 16 vCPUs (AMD EPYC).", "r²SCAN+rVV10 relaxation of a slab in our DFT code, 7 runs (60 to 132 atoms): 56 to 801 s each on 16 vCPUs (AMD EPYC, Intel Xeon).", "r²SCAN+rVV10 single point of a slab in our DFT code, 7 runs (60 to 132 atoms): 69 to 494 s each on 16 vCPUs (AMD EPYC, Intel Xeon)."]}